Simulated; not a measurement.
{"material": "amorphous Mg₆₃Si₃₇ oxide", "family": "silicate, aluminate and oxynitride glasses", "design": {"Al": 0, "Mg": 63, "Sr": 0, "La": 0, "Y": 0, "Sc": 0, "Ta": 0, "Ti": 0, "nitrogen": 0}, "nominal_atomic_percent": {"Mg": 26.58, "Si": 15.61, "O": 57.81}, "method": "One small cell of this glass, which a learned potential quenched from the melt. r²SCAN in the DFT code relaxed the atoms without spin, in a cell whose volume the potential had set, and HSE06 was run on the result. A gap lies between a cell's highest filled and lowest empty levels at Γ, so tail and defect states count. The formation energy is from the elements' crystals and O₂ and N₂ molecules, with no correction. The quench is many orders of magnitude faster than any real melt's, and the glass has no hydrogen or pores, so a deposited film may be denser or lighter. This composition may crystallise or unmix when it is really melted.", "check_against_measurements": "None of these values has been checked against measurements.", "atoms_in_the_cell": {"Mg": 21, "O": 45, "Si": 12}, "shows_crystalline_order": false, "formation_energy_ev_per_atom": -2.921, "r2scan_gap_ev": 4.145, "hse06_gap_ev": 5.239, "relaxation": {"converged": true, "steps": 6, "energy_change_ev": -0.06, "largest_force_left_ev_per_angstrom": 0.013}, "structure_from_the_learned_potential": {"cubic_cell_side_angstrom": 9.806, "positions_angstrom": {"Mg": [[6.116, 5.959, 0.049], [1.507, 6.288, 7.157], [5.891, 2.978, 0.931], [3.997, 1.291, 8.544], [2.296, 0.754, 5.29], [5.14, 0.409, 2.897], [0.5, 6.503, 3.681], [1.924, 0.909, 1.663], [8.835, 8.104, 8.813], [4.42, 5.687, 2.545], [8.915, 4.407, 5.624], [6.424, 9.497, 6.451], [7.253, 5.485, 3.18], [9.268, 0.731, 7.03], [0.01, 3.631, 2.412], [6.504, 5.85, 6.648], [2.361, 7.108, 0.747], [4.617, 7.595, 8.123], [8.272, 1.679, 9.752], [3.89, 4.238, 7.779], [4.681, 2.995, 4.881]], "O": [[8.08, 6.203, 5.226], [5.488, 7.55, 6.364], [3.023, 5.239, 1.049], [1.753, 2.892, 1.548], [3.945, 7.642, 2.023], [3.089, 0.138, 3.2], [6.031, 4.885, 1.666], [5.721, 6.514, 3.939], [2.025, 3.837, 8.831], [7.96, 6.392, 9.506], [0.948, 4.559, 4.248], [5.388, 9.725, 8.217], [9.662, 2.232, 8.377], [0.56, 6.859, 9.8], [2.761, 0.36, 7.172], [7.854, 2.476, 1.694], [0.598, 7.169, 5.687], [2.641, 7.685, 8.326], [0.255, 0.676, 2.559], [8.134, 3.697, 3.869], [0.105, 4.752, 7.334], [5.585, 0.638, 1.013], [5.659, 7.849, 0.011], [8.875, 8.425, 4.081], [3.73, 4.54, 3.961], [4.971, 2.681, 6.946], [0.458, 9.249, 8.166], [7.74, 9.583, 9.539], [5.181, 5.633, 8.166], [3.444, 7.781, 4.629], [7.16, 4.018, 6.529], [2.712, 2.609, 5.132], [7.904, 0.994, 3.942], [9.576, 4.289, 0.173], [6.786, 2.762, 8.953], [5.643, 9.239, 4.518], [1.544, 7.71, 2.647], [5.767, 2.297, 3.397], [9.091, 5.728, 2.191], [2.552, 0.157, 9.743], [0.351, 0.592, 5.251], [8.171, 8.438, 6.751], [4.059, 2.939, 0.043], [2.716, 4.971, 6.336], [7.373, 1.393, 6.761]], "Si": [[6.612, 2.715, 7.34], [7.407, 2.365, 3.256], [5.1, 7.728, 4.787], [6.115, 9.392, 9.683], [8.864, 7.619, 5.537], [0.386, 3.733, 8.533], [9.336, 0.215, 3.893], [9.222, 5.869, 0.545], [2.046, 9.263, 8.341], [2.439, 4.215, 4.902], [2.962, 8.284, 3.127], [2.722, 3.736, 0.564]]}}, "structure_relaxed_by_dft": {"cubic_cell_side_angstrom": 9.806, "positions_angstrom": {"Mg": [[6.127, 5.969, 0.062], [1.523, 6.296, 7.15], [5.888, 2.982, 0.931], [4.007, 1.301, 8.549], [2.267, 0.752, 5.306], [5.17, 0.386, 2.869], [0.512, 6.524, 3.676], [1.925, 0.899, 1.666], [8.854, 8.118, 8.87], [4.422, 5.688, 2.55], [8.893, 4.402, 5.634], [6.411, 9.502, 6.45], [7.252, 5.498, 3.185], [9.234, 0.689, 7.033], [0.021, 3.67, 2.423], [6.471, 5.839, 6.666], [2.382, 7.107, 0.741], [4.628, 7.606, 8.131], [8.263, 1.712, 9.751], [3.884, 4.238, 7.78], [4.667, 2.964, 4.87]], "O": [[8.059, 6.206, 5.254], [5.499, 7.555, 6.365], [3.012, 5.233, 1.069], [1.748, 2.89, 1.56], [3.963, 7.648, 2.018], [3.102, 0.136, 3.192], [6.028, 4.884, 1.673], [5.722, 6.523, 3.931], [2.014, 3.855, 8.831], [7.972, 6.39, 9.507], [0.96, 4.58, 4.246], [5.384, 9.734, 8.212], [9.651, 2.227, 8.369], [0.571, 6.853, 0.021], [2.77, 0.352, 7.171], [7.861, 2.49, 1.696], [0.586, 7.169, 5.698], [2.654, 7.688, 8.35], [0.258, 0.615, 2.539], [8.137, 3.686, 3.882], [0.107, 4.749, 7.319], [5.597, 0.655, 0.99], [5.707, 7.864, 9.804], [8.872, 8.394, 4.071], [3.734, 4.521, 3.963], [4.954, 2.68, 6.957], [0.472, 9.226, 8.159], [7.75, 9.623, 9.505], [5.164, 5.634, 8.187], [3.455, 7.767, 4.615], [7.139, 4.019, 6.542], [2.691, 2.606, 5.133], [7.902, 0.981, 3.923], [9.556, 4.276, 0.167], [6.761, 2.761, 8.948], [5.63, 9.246, 4.523], [1.56, 7.726, 2.651], [5.778, 2.297, 3.382], [9.098, 5.712, 2.191], [2.556, 0.172, 9.733], [0.328, 0.572, 5.244], [8.174, 8.47, 6.742], [4.047, 2.946, 0.047], [2.724, 4.975, 6.328], [7.359, 1.398, 6.744]], "Si": [[6.597, 2.708, 7.338], [7.417, 2.361, 3.251], [5.106, 7.729, 4.794], [6.13, 9.41, 9.667], [8.85, 7.618, 5.545], [0.378, 3.732, 8.528], [9.329, 0.188, 3.874], [9.229, 5.858, 0.545], [2.059, 9.265, 8.342], [2.44, 4.213, 4.9], [2.985, 8.286, 3.121], [2.71, 3.735, 0.566]]}}, "run_times": ["a learned potential's quench at 7 K/ps in LAMMPS, 4 melts to a run, 4 runs (398 to 401 atoms): 4,139 to 4,222 s each on 4 vCPUs (AMD EPYC).", "a learned potential's quench of 6 small cells in LAMMPS (78 atoms): 227 s on 4 vCPUs (AMD EPYC).", "r²SCAN relaxation, 6 runs (78 to 81 atoms): 19 to 75 s each on 16 vCPUs (Intel Xeon).", "r²SCAN single point, 6 runs (78 to 81 atoms): 8 to 31 s each on 16 vCPUs (AMD EPYC, Intel Xeon).", "HSE06 single point, 6 runs (78 to 81 atoms): 12 to 30 s each on 16 vCPUs (AMD EPYC, Intel Xeon)."]}